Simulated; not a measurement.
{"series": "Ordered monolayers: R = pentafluorophenyl; bare Cu(100); 2.63 molecules per nm²", "what_changes": "the head", "about": "These values are gathered from the members' own records, and the series may have further members that aren't given here. A pair of members is compared in the methods that have both. The methods disagree on it if two put it in opposite orders, each by more than any stated margin, and it's otherwise too close to tell if one is within that margin. Signs are counted likewise. A percentage is null where the mean size is within the margin. Agreement between methods doesn't show that they're right.", "quantities": [{"quantity": "the energy of the equation, per molecule, in eV", "methods_and_checks": ["Plane-wave PAW DFT in VASP 6.6.1, at 0 K with no vibrations. rev-vdW-DF2 relaxed the structures, and r²SCAN+rVV10, optB88-vdW and BEEF-vdW are single points on those. These calculations missed our marks against measured monolayers, as their changes of work function are off by 69 to 87%, mostly too negative, and their energies are unchecked. A second, harder search of 55 random layers found a packing over 0.1 eV lower for 3 of them, by up to 0.3 eV (16%). It moved their changes of work function, which depend strongly on the packing, by about 0.14 eV (12%) on average, and by up to 1.6 eV."], "members": [{"member": "R–COOH → RCOO* + ½ H₂", "rev-vdW-DF2": -1.34, "r²SCAN+rVV10": -1.73, "optB88-vdW": -1.64, "BEEF-vdW": -1.04}, {"member": "R–PO(OH)₂ → RPO₃H* + ½ H₂", "rev-vdW-DF2": -1.83, "r²SCAN+rVV10": -2.23, "optB88-vdW": -2.07, "BEEF-vdW": -1.38}, {"member": "R–SH → RS* + ½ H₂", "rev-vdW-DF2": -1.62, "r²SCAN+rVV10": -2.04, "optB88-vdW": -1.68, "BEEF-vdW": -1.24}], "agreement": {"margin": 0.1, "all methods": {"on_each_member's_sign": {"agree": 3, "disagree": 0}, "on_each_pair's_order": {"agree": 2, "disagree": 0, "too_close_to_tell": 1}}, "r²SCAN+rVV10 against rev-vdW-DF2": {"on_each_member's_sign": {"agree": 3, "disagree": 0}, "on_each_pair's_order": {"agree": 3, "disagree": 0}, "mean_difference": -0.403, "mean_absolute_difference_as_percent_of_the_mean_size": 25.3, "mean_absolute_difference_in_changes_between_members_as_percent_of_their_mean_size": 6.1}, "optB88-vdW against rev-vdW-DF2": {"on_each_member's_sign": {"agree": 3, "disagree": 0}, "on_each_pair's_order": {"agree": 2, "disagree": 0, "too_close_to_tell": 1}, "mean_difference": -0.2, "mean_absolute_difference_as_percent_of_the_mean_size": 12.5, "mean_absolute_difference_in_changes_between_members_as_percent_of_their_mean_size": 49.0}, "BEEF-vdW against rev-vdW-DF2": {"on_each_member's_sign": {"agree": 3, "disagree": 0}, "on_each_pair's_order": {"agree": 3, "disagree": 0}, "mean_difference": 0.377, "mean_absolute_difference_as_percent_of_the_mean_size": 23.6, "mean_absolute_difference_in_changes_between_members_as_percent_of_their_mean_size": 30.6}}}, {"quantity": "the change of work function, in eV", "methods_and_checks": ["Plane-wave PAW DFT in VASP 6.6.1, at 0 K with no vibrations. rev-vdW-DF2 relaxed the structures, and r²SCAN+rVV10, optB88-vdW and BEEF-vdW are single points on those. These calculations missed our marks against measured monolayers, as their changes of work function are off by 69 to 87%, mostly too negative, and their energies are unchecked. A second, harder search of 55 random layers found a packing over 0.1 eV lower for 3 of them, by up to 0.3 eV (16%). It moved their changes of work function, which depend strongly on the packing, by about 0.14 eV (12%) on average, and by up to 1.6 eV."], "members": [{"member": "R–COOH → RCOO* + ½ H₂", "rev-vdW-DF2": 0.06, "r²SCAN+rVV10": 0.01, "optB88-vdW": 0.09, "BEEF-vdW": 0.2}, {"member": "R–PO(OH)₂ → RPO₃H* + ½ H₂", "rev-vdW-DF2": -0.16, "r²SCAN+rVV10": -0.23, "optB88-vdW": -0.12, "BEEF-vdW": 0.02}, {"member": "R–SH → RS* + ½ H₂", "rev-vdW-DF2": 0.25, "r²SCAN+rVV10": 0.18, "optB88-vdW": 0.29, "BEEF-vdW": 0.44}], "agreement": {"margin": 0.3, "all methods": {"on_each_member's_sign": {"agree": 0, "disagree": 0, "too_close_to_tell": 3}, "on_each_pair's_order": {"agree": 1, "disagree": 0, "too_close_to_tell": 2}}, "r²SCAN+rVV10 against rev-vdW-DF2": {"on_each_member's_sign": {"agree": 0, "disagree": 0, "too_close_to_tell": 3}, "on_each_pair's_order": {"agree": 1, "disagree": 0, "too_close_to_tell": 2}, "mean_difference": -0.0633, "mean_absolute_difference_as_percent_of_the_mean_size": null, "mean_absolute_difference_in_changes_between_members_as_percent_of_their_mean_size": null}, "optB88-vdW against rev-vdW-DF2": {"on_each_member's_sign": {"agree": 0, "disagree": 0, "too_close_to_tell": 3}, "on_each_pair's_order": {"agree": 1, "disagree": 0, "too_close_to_tell": 2}, "mean_difference": 0.0367, "mean_absolute_difference_as_percent_of_the_mean_size": null, "mean_absolute_difference_in_changes_between_members_as_percent_of_their_mean_size": null}, "BEEF-vdW against rev-vdW-DF2": {"on_each_member's_sign": {"agree": 0, "disagree": 0, "too_close_to_tell": 3}, "on_each_pair's_order": {"agree": 1, "disagree": 0, "too_close_to_tell": 2}, "mean_difference": 0.17, "mean_absolute_difference_as_percent_of_the_mean_size": null, "mean_absolute_difference_in_changes_between_members_as_percent_of_their_mean_size": null}}}]}